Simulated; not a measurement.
{"formula": "Ti3GeC", "space_group": "Pnma", "property": "plasma frequency and Fermi velocity", "method": {"name": "r²SCAN", "program": "The DFT code and BoltzTraP2 26.3.1", "known_error": "In our tests on 28 metals, its plasma frequencies missed the measured ones by 13% in the median and were mostly too high, most of all in the magnets Fe and FeSn, at 1.7 and 2.6 times the measured."}, "notes": ["BoltzTraP2 interpolated the bands from 370 irreducible k-points. The sums over the Fermi surface are at 300 K, without spin–orbit coupling. The plasma frequency is Drude's, unscreened. All electrons are taken to have one mean free path λ, which isn't calculated. Correlations that make electrons heavier are left out."], "values": {"plasma_frequency_eV": 3.24, "rms_fermi_velocity_1e5_m_per_s": 3.15, "resistivity_times_mean_free_path_1e-16_ohm_m2": 15.7, "lowest_plasma_frequency_eV": 1.55, "highest_plasma_frequency_eV": 4.85, "resistivity_times_mean_free_path_along_best_axis_1e-16_ohm_m2": 7.45, "resistivity_times_mean_free_path_along_worst_axis_1e-16_ohm_m2": 52.7}, "structure": {"cell": {"a": 7.257, "b": 3.196, "c": 11.879}, "sites": [["Ti", "4c", 0.0231, 0.25, 0.1024], ["Ti", "4c", 0.1697, 0.25, 0.5014], ["Ti", "4c", 0.2939, 0.25, 0.7928], ["Ge", "4c", 0.4192, 0.25, 0.1729], ["C", "4c", 0.1576, 0.25, 0.9456]], "relaxed_in": "r²SCAN", "starting_structure": "a guess, made by putting other elements into another crystal's structure, and relaxing or resizing it with learned potentials"}, "ground_state": {"method": "r²SCAN", "program": "dft", "energy_above_hull_meV_per_atom": 0, "magnetic_order": "none"}, "notes_on_the_results": {"notes": ["The plasma frequency is 4.85 eV along b, 2.36 along a and 1.55 along c, with a root mean square of 3.24. On their own k-mesh, these sums have 0.56 states per eV and atom at the Fermi level.", "The resistivity times λ is 7.45 × 10⁻¹⁶ Ω m² along b, 26.6 along a and 52.7 along c, with a harmonic mean of 15.7."]}, "run_times": {"this_property": ["r²SCAN single point with band energies, 5 runs (20 atoms, 180 k-points): from 11 s (bands at 60 k-points) to 41 s (bands at 370 k-points) on 16 vCPUs, summing to 2.1 min.", "BoltzTraP2, band interpolation and Boltzmann transport, 3 runs (20 atoms, 14 bands): from 9 s (60 irreducible k-points) to 11 s (370 irreducible k-points) on 4 vCPUs (AMD EPYC), summing to 29 s.", "Together these used 36 vCPU-minutes."]}}